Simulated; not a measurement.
{"material": "P4₂/mnm Bi₂MgO₆(101) on Cmc2₁ Zn₂PN₃(100)", "family": "junctions of semiconductors and insulators", "design": {"substrate": "Zn2PN3", "film": "Bi2MgO6", "fit": 1}, "method": "One abrupt interface between two stoichiometric slabs in vacuum, at 0 K, with the film strained to the substrate. Indices are on the axes of each space group's standard setting. Each crystal was relaxed beforehand in r²SCAN+rVV10 in VASP. The learned potential PET-MAD ranked its faces and endings, and with D3 chose the arrangement, and but for magnetic metals and some other magnets set the film's thinning and inner displacements and each slab's far face, which DFT holds as they are. r²SCAN+rVV10 in our DFT code (PAW, 480 eV, dipole correction) relaxed up to 6 Å on each side of the interface, and the same atoms of each slab alone, for up to three pairs of endings. The values are those of the pair with the highest work of separation less the cost of its two cuts, which is the potential's less what the bare slabs gain in DFT. Band edges are those of the unstrained bulk crystals in HSE06, plus any spin–orbit shift from r²SCAN in VASP, lined up by the atoms' potentials in each slab's middle, and followed to the interface along any field there.", "check_against_measurements": {"summary": "The valence offsets were compared with published measurements on 103 pairs, whatever face was measured, and the conduction offsets on 40, many of them derived from measured gaps. They were 0.91 and 0.93 eV off (root mean square). Half of the valence offsets were within 0.38 eV, but 19 missed by over 1 eV, and the worst by 3.9 eV. Sorted afterwards, those with a face that is said to be made neutral by a partly filled plane, or with a warning of a field, did no better than predicting no change, and those with a gap of over 6 eV were about 1.2 eV off. The work and the dipole are unchecked. About a fifth of the library was added after this comparison: most of its magnets, ordered alloys and semimetals, every crystal of over 24 atoms, and those with Pr, Nd or a noble gas.", "properties": {"valence offset": {"bar": "missed, with a mean error in a change of 0.92 eV, against a bar of 0.35 and 1.76 for predicting no change", "least_change_taken_as_resolved": "0.95 eV"}, "conduction offset": {"bar": "missed, with a mean error in a change of 0.70 eV, against a bar of 0.35 and 1.42 for predicting no change", "least_change_taken_as_resolved": "0.95 eV"}}}, "warnings": ["Spin–orbit coupling may close or invert Bi₂MgO₆'s gap, which these edges don't allow for, so they may be out by a few tenths of an eV.", "Nothing tests how far the two crystals would react in time, or whether this interface could be grown. Other faces, endings or oxygen contents can give very different values."], "caution": "Some of these results are doubtful; see the notes after them.", "substrate": {"formula": "Zn2PN3", "space_group": "Cmc2_1", "lattice_lengths_A": [9.309, 5.438, 4.92], "face": "(100)", "cells_in_the_ending": 1, "outer_planes_before_relaxing": "Zn₂N₂, P₂N₂ at 1.5 Å, Zn₂N₂ at 3.0 Å", "on_the_relaxed_bare_face": "each element's outermost atom lies at a depth of 0.0 Å for N, 0.1 Å for Zn and 1.3 Å for P", "hse06_gap_eV": 4.21, "r2scan_rvv10_gap_without_spin_orbit_coupling_eV": 3.13, "spin_orbit_coupling_included": true, "bare_ionisation_energy_eV": 6.09, "bare_electron_affinity_eV": 1.88}, "film": {"formula": "Bi2MgO6", "space_group": "P4_2/mnm", "lattice_lengths_A": [4.826, 4.826, 9.764], "face": "(101)", "cells_in_the_ending": 1, "outer_planes_before_relaxing": "Bi₂O₄, Mg₂O₄ at 1.5 Å, Bi₂O₄ at 3.0 Å", "on_the_relaxed_bare_face": "each element's outermost atom lies at a depth of 0.0 Å for O, 0.5 Å for Bi and 1.6 Å for Mg", "note": "The lattice lengths are the unstrained crystal's, and the bare levels the strained film's.", "hse06_gap_eV": 1.07, "r2scan_rvv10_gap_without_spin_orbit_coupling_eV": 0.1, "spin_orbit_coupling_included": true, "bare_ionisation_energy_eV": 8.12, "bare_electron_affinity_eV": 7.05}, "fit": "1 cell of Bi₂MgO₆(101) on 2 of Zn₂PN₃(100), with [010] along [001], in 53.5 Å² and 204 atoms; the film is strained by +1.9% and −0.1% in the plane and −0.9% along its normal", "values": {"valence_offset_eV": -1.02, "conduction_offset_eV": -4.16, "work_of_separation_J_per_m2": 2.19, "shortest_distance_across_A": 1.87, "interface_dipole_eV": 1.01, "alignment": "staggered (type II), with the lower conduction edge in Bi₂MgO₆ and the higher valence edge in Zn₂PN₃"}, "standard_errors": {"valence_offset_eV": 0.2, "conduction_offset_eV": 0.2, "interface_dipole_eV": 0.2}, "definitions": {"valence_offset_eV": "The film's valence edge less the substrate's.", "conduction_offset_eV": "The film's conduction edge less the substrate's.", "work_of_separation_J_per_m2": "The energy to part the interface into two relaxed slabs, with the film still strained.", "shortest_distance_across_A": "The shortest distance between an atom of the substrate and one of the film.", "interface_dipole_eV": "How far joining raises the film's levels against the substrate's, from where a common vacuum level puts them.", "standard_errors": "Rough allowances for tied endings, a field in a slab, charge in r²SCAN's bands or a semimetal's gap on the k-mesh. They aren't statistical, and leave out the method's own error."}, "search": ["the learned potential PET-MAD, with D3's dispersion, relaxed 30 placings of 2 pairs of endings, and has a work of separation of 2.29 J/m² for this one", "Zn₂PN₃ ends, before relaxing and in one cell of its face, in Zn₂N₂, P₂N₂ at 1.5 Å, Zn₂N₂ at 3.0 Å", "Bi₂MgO₆ ends, before relaxing and in one cell of its face, in Bi₂O₄, Mg₂O₄ at 1.5 Å, Bi₂O₄ at 3.0 Å"], "other_endings": ["in the same DFT with Bi₂MgO₆ ending in MgO₂, Bi₂O₄ at 1.5 Å, Bi₂O₄ at 3.0 Å (the cut goes through a plane of Mg₂O₄, and leaves it partly filled, with MgO₂), which ranks 0.86 J/m² behind: valence offset −0.71 eV, conduction offset −3.86 eV, dipole +1.66 eV and work of separation 1.19 J/m², with a bare ionisation energy of 8.46 eV for Bi₂MgO₆ and O–Zn nearest across (its joined cell's furthest atom, of O, moved 0.75 Å; less sure, for charge in r²SCAN's own bands)"], "bonding": "shortest distance across 1.87 Å (O–Zn, the film's atom first); contacts within 1.17 times their covalent radii and 0.7 Å of both atoms' shortest: O–Zn 11.2 per nm² at 1.87–2.14 Å, Bi–N 3.7 per nm² at 2.48–2.55 Å", "structure": {"cell_A": [[4.92, 0.0, 0.0], [0.0, 10.876, 0.0], [0.0, 0.0, 57.6]], "symbols": "Zn Zn N N P P N N N N Zn Zn Zn Zn N N P P N N N N Zn Zn Zn Zn N N P P N N N N Zn Zn Zn Zn N N P P N N N N Zn Zn Zn Zn N N P P N N N N Zn Zn Zn Zn N N P P N N N N Zn Zn Zn Zn N N P P N N N N Zn Zn Zn Zn N N P P N N N N Zn Zn O O Bi Bi O O O O Mg Mg O O O O Bi Bi O O O O Bi Bi O O O O Mg Mg O O O O Bi Bi O O O O Bi Bi O O O O Mg Mg O O O O Bi Bi O O O O Bi Bi O O O O Mg Mg O O O O Bi Bi O O O O Bi Bi O O O O Mg Mg O O O O Bi Bi O O O O Bi Bi O O O O Mg Mg O O O O Bi Bi O O", "substrate_atoms": 96, "positions_from_the_learned_potential_A": [[2.55, 3.49, 7.27], [0.09, 1.95, 7.27], [4.45, 3.79, 7.18], [1.99, 1.64, 7.18], [2.39, 0.88, 8.53], [4.85, 4.56, 8.53], [4.11, 0.65, 8.55], [1.65, 4.79, 8.55], [2.0, 1.65, 9.91], [4.46, 3.79, 9.91], [0.0, 1.85, 10.13], [2.47, 3.58, 10.13], [2.46, 0.87, 11.68], [4.92, 4.57, 11.68], [4.45, 1.07, 11.89], [1.99, 4.37, 11.89], [2.4, 3.59, 13.23], [4.86, 1.85, 13.23], [4.1, 3.36, 13.23], [1.64, 2.08, 13.23], [1.99, 4.37, 14.57], [4.45, 1.07, 14.57], [4.92, 4.57, 14.76], [2.46, 0.87, 14.76], [2.46, 3.58, 16.35], [4.92, 1.85, 16.35], [4.45, 3.79, 16.54], [1.99, 1.65, 16.54], [2.4, 0.87, 17.89], [4.86, 4.57, 17.89], [4.1, 0.64, 17.89], [1.64, 4.79, 17.89], [1.99, 1.68, 19.2], [4.44, 3.79, 19.22], [4.92, 1.87, 19.43], [2.45, 3.61, 19.49], [2.47, 0.88, 20.97], [4.92, 4.59, 21.04], [4.47, 1.02, 21.15], [1.96, 4.38, 21.28], [2.49, 3.5, 22.54], [4.84, 1.87, 22.47], [4.12, 3.34, 22.34], [1.64, 2.02, 22.49], [2.31, 4.1, 24.04], [4.31, 1.22, 23.84], [0.74, 5.08, 24.42], [2.33, 0.66, 23.96], [2.55, 8.92, 7.27], [0.09, 7.39, 7.27], [4.45, 9.23, 7.18], [1.99, 7.08, 7.18], [2.39, 6.32, 8.53], [4.85, 10.0, 8.53], [4.11, 6.09, 8.55], [1.65, 10.23, 8.55], [2.0, 7.09, 9.91], [4.46, 9.23, 9.91], [0.0, 7.29, 10.13], [2.47, 9.02, 10.13], [2.46, 6.3, 11.68], [4.92, 10.01, 11.68], [4.45, 6.5, 11.89], [1.99, 9.81, 11.89], [2.4, 9.02, 13.23], [4.86, 7.29, 13.23], [4.1, 8.8, 13.23], [1.64, 7.51, 13.23], [1.99, 9.81, 14.57], [4.45, 6.5, 14.57], [4.92, 10.01, 14.76], [2.46, 6.3, 14.76], [2.46, 9.02, 16.35], [4.92, 7.29, 16.35], [4.45, 9.22, 16.54], [1.99, 7.09, 16.54], [2.4, 6.31, 17.89], [4.86, 10.01, 17.89], [4.1, 6.08, 17.89], [1.64, 10.23, 17.89], [1.98, 7.08, 19.23], [4.44, 9.19, 19.2], [4.91, 7.27, 19.47], [2.45, 9.01, 19.45], [2.44, 6.28, 21.05], [4.91, 9.99, 20.97], [4.39, 6.49, 21.24], [1.98, 9.86, 21.17], [2.34, 8.98, 22.48], [4.88, 7.36, 22.52], [4.05, 8.84, 22.48], [1.6, 7.53, 22.33], [1.8, 9.64, 23.86], [4.68, 6.74, 23.99], [4.77, 10.21, 23.95], [3.25, 5.79, 24.81], [4.05, 9.29, 50.42], [0.13, 3.85, 50.41], [0.95, 2.14, 49.93], [3.24, 7.58, 49.93], [2.19, 5.98, 50.32], [2.01, 0.55, 50.32], [4.78, 6.85, 48.75], [4.34, 1.41, 48.75], [0.91, 5.07, 48.82], [3.27, 10.51, 48.82], [1.95, 3.29, 48.54], [2.23, 8.73, 48.54], [4.34, 4.38, 47.4], [4.77, 9.82, 47.4], [0.83, 7.95, 47.22], [3.36, 2.51, 47.22], [2.31, 0.68, 47.25], [1.88, 6.12, 47.25], [4.26, 7.3, 45.92], [4.85, 1.87, 45.92], [0.87, 10.87, 45.85], [3.32, 5.43, 45.84], [2.39, 3.55, 45.67], [1.81, 8.99, 45.67], [4.86, 4.78, 44.55], [4.26, 10.22, 44.55], [0.86, 2.92, 44.42], [3.33, 8.35, 44.42], [1.8, 1.04, 44.28], [2.39, 6.49, 44.28], [4.29, 2.27, 43.13], [4.83, 7.7, 43.13], [0.87, 5.82, 42.98], [3.33, 0.38, 42.99], [2.38, 9.39, 42.88], [1.82, 3.96, 42.88], [4.27, 5.17, 41.66], [4.84, 10.61, 41.66], [0.87, 8.75, 41.56], [3.32, 3.31, 41.56], [2.37, 1.43, 41.41], [1.83, 6.87, 41.41], [4.86, 2.65, 40.26], [4.26, 8.08, 40.26], [0.86, 0.78, 40.13], [3.33, 6.22, 40.13], [1.8, 9.79, 39.99], [2.39, 4.35, 39.99], [4.29, 0.13, 38.84], [4.83, 5.57, 38.84], [0.87, 3.69, 38.7], [3.33, 9.12, 38.7], [2.38, 7.26, 38.59], [1.82, 1.82, 38.6], [4.27, 3.04, 37.37], [4.84, 8.48, 37.37], [0.87, 6.61, 37.27], [3.32, 1.17, 37.27], [2.37, 10.17, 37.12], [1.83, 4.73, 37.12], [4.86, 0.51, 35.97], [4.26, 5.95, 35.97], [0.86, 9.52, 35.84], [3.33, 4.08, 35.84], [1.8, 7.65, 35.7], [2.39, 2.22, 35.71], [4.29, 8.87, 34.55], [4.83, 3.43, 34.55], [0.87, 1.55, 34.41], [3.33, 6.99, 34.41], [2.38, 5.12, 34.3], [1.82, 10.56, 34.31], [4.27, 0.9, 33.08], [4.84, 6.34, 33.08], [0.87, 4.48, 32.98], [3.32, 9.91, 32.98], [2.37, 8.03, 32.84], [1.83, 2.59, 32.84], [4.86, 9.25, 31.68], [4.26, 3.81, 31.68], [0.86, 7.38, 31.55], [3.33, 1.95, 31.55], [1.8, 5.51, 31.41], [2.39, 0.08, 31.42], [4.33, 6.74, 30.22], [4.81, 1.31, 30.22], [0.86, 10.31, 30.14], [3.33, 4.86, 30.15], [2.39, 2.99, 30.0], [1.81, 8.44, 30.02], [4.31, 9.65, 28.73], [4.8, 4.18, 28.78], [0.9, 2.34, 28.68], [3.32, 7.81, 28.72], [2.35, 5.94, 28.6], [1.86, 0.47, 28.57], [4.66, 7.05, 27.24], [4.39, 1.64, 27.28], [0.84, 5.3, 27.43], [3.3, 10.7, 27.23], [1.9, 3.51, 27.17], [2.23, 8.88, 27.21], [4.45, 4.49, 25.86], [4.46, 9.69, 25.76], [0.86, 8.16, 25.86], [3.33, 2.75, 25.88], [2.25, 1.02, 25.82], [1.77, 6.28, 25.85]], "relaxed_positions_A": [[2.55, 3.49, 7.27], [0.09, 1.95, 7.27], [4.45, 3.79, 7.18], [1.99, 1.64, 7.18], [2.39, 0.88, 8.53], [4.85, 4.56, 8.53], [4.11, 0.65, 8.55], [1.65, 4.79, 8.55], [2.0, 1.65, 9.91], [4.46, 3.79, 9.91], [0.0, 1.85, 10.13], [2.47, 3.58, 10.13], [2.46, 0.87, 11.68], [4.92, 4.57, 11.68], [4.45, 1.07, 11.89], [1.99, 4.37, 11.89], [2.4, 3.59, 13.23], [4.86, 1.85, 13.23], [4.1, 3.36, 13.23], [1.64, 2.08, 13.23], [1.99, 4.37, 14.57], [4.45, 1.07, 14.57], [4.92, 4.57, 14.76], [2.46, 0.87, 14.76], [2.46, 3.58, 16.35], [4.92, 1.85, 16.35], [4.45, 3.79, 16.54], [1.99, 1.65, 16.54], [2.4, 0.87, 17.89], [4.86, 4.57, 17.89], [4.1, 0.64, 17.89], [1.64, 4.79, 17.89], [1.99, 1.68, 19.22], [4.45, 3.79, 19.24], [4.92, 1.86, 19.42], [2.46, 3.61, 19.46], [2.48, 0.88, 20.97], [4.93, 4.59, 21.02], [4.47, 1.02, 21.17], [1.97, 4.38, 21.28], [2.5, 3.51, 22.53], [4.86, 1.89, 22.48], [4.13, 3.35, 22.35], [1.65, 2.03, 22.51], [2.32, 4.1, 24.04], [4.31, 1.24, 23.86], [0.75, 5.07, 24.42], [2.33, 0.65, 23.94], [2.55, 8.92, 7.27], [0.09, 7.39, 7.27], [4.45, 9.23, 7.18], [1.99, 7.08, 7.18], [2.39, 6.32, 8.53], [4.85, 10.0, 8.53], [4.11, 6.09, 8.55], [1.65, 10.23, 8.55], [2.0, 7.09, 9.91], [4.46, 9.23, 9.91], [0.0, 7.29, 10.13], [2.47, 9.02, 10.13], [2.46, 6.3, 11.68], [4.92, 10.01, 11.68], [4.45, 6.5, 11.89], [1.99, 9.81, 11.89], [2.4, 9.02, 13.23], [4.86, 7.29, 13.23], [4.1, 8.8, 13.23], [1.64, 7.51, 13.23], [1.99, 9.81, 14.57], [4.45, 6.5, 14.57], [4.92, 10.01, 14.76], [2.46, 6.3, 14.76], [2.46, 9.02, 16.35], [4.92, 7.29, 16.35], [4.45, 9.22, 16.54], [1.99, 7.09, 16.54], [2.4, 6.31, 17.89], [4.86, 10.01, 17.89], [4.1, 6.08, 17.89], [1.64, 10.23, 17.89], [1.98, 7.08, 19.24], [4.44, 9.2, 19.22], [4.91, 7.27, 19.45], [2.45, 9.01, 19.43], [2.45, 6.28, 21.03], [4.92, 9.99, 20.98], [4.4, 6.49, 21.25], [1.99, 9.86, 21.19], [2.35, 8.97, 22.48], [4.89, 7.35, 22.51], [4.05, 8.83, 22.5], [1.61, 7.53, 22.34], [1.8, 9.63, 23.87], [4.69, 6.73, 24.0], [4.78, 10.23, 23.94], [3.26, 5.78, 24.8], [4.06, 9.29, 50.39], [0.15, 3.85, 50.39], [0.97, 2.14, 49.9], [3.25, 7.58, 49.9], [2.21, 5.98, 50.29], [2.02, 0.55, 50.3], [4.79, 6.85, 48.73], [4.35, 1.41, 48.73], [0.93, 5.07, 48.8], [3.29, 10.51, 48.8], [1.97, 3.29, 48.51], [2.25, 8.73, 48.51], [4.36, 4.38, 47.37], [4.78, 9.82, 47.37], [0.85, 7.95, 47.19], [3.38, 2.51, 47.2], [2.33, 0.68, 47.22], [1.9, 6.12, 47.22], [4.28, 7.3, 45.9], [4.86, 1.86, 45.9], [0.88, 10.87, 45.82], [3.34, 5.43, 45.82], [2.4, 3.55, 45.65], [1.82, 8.99, 45.65], [4.87, 4.78, 44.52], [4.28, 10.21, 44.52], [0.88, 2.91, 44.39], [3.34, 8.35, 44.39], [1.81, 1.04, 44.26], [2.41, 6.48, 44.26], [4.3, 2.26, 43.1], [4.84, 7.7, 43.1], [0.88, 5.82, 42.96], [3.34, 0.38, 42.96], [2.39, 9.39, 42.86], [1.83, 3.95, 42.86], [4.29, 5.17, 41.63], [4.85, 10.61, 41.63], [0.88, 8.75, 41.53], [3.34, 3.31, 41.53], [2.38, 1.43, 41.39], [1.84, 6.86, 41.39], [4.87, 2.65, 40.23], [4.28, 8.08, 40.23], [0.88, 0.78, 40.1], [3.34, 6.21, 40.1], [1.81, 9.78, 39.97], [2.41, 4.35, 39.97], [4.3, 0.13, 38.81], [4.84, 5.57, 38.81], [0.88, 3.69, 38.67], [3.34, 9.12, 38.67], [2.39, 7.26, 38.57], [1.83, 1.82, 38.57], [4.29, 3.04, 37.34], [4.85, 8.48, 37.34], [0.88, 6.61, 37.24], [3.34, 1.17, 37.24], [2.38, 10.17, 37.1], [1.84, 4.73, 37.1], [4.87, 0.51, 35.94], [4.28, 5.94, 35.94], [0.88, 9.52, 35.81], [3.34, 4.08, 35.81], [1.81, 7.65, 35.68], [2.41, 2.21, 35.68], [4.3, 8.87, 34.52], [4.84, 3.43, 34.53], [0.88, 1.55, 34.38], [3.34, 6.99, 34.38], [2.39, 5.12, 34.28], [1.83, 10.56, 34.28], [4.29, 0.9, 33.06], [4.85, 6.34, 33.05], [0.88, 4.48, 32.95], [3.34, 9.91, 32.95], [2.38, 8.03, 32.81], [1.84, 2.59, 32.81], [4.87, 9.25, 31.66], [4.28, 3.81, 31.65], [0.88, 7.38, 31.52], [3.34, 1.94, 31.52], [1.81, 5.51, 31.39], [2.41, 0.08, 31.39], [4.33, 6.74, 30.2], [4.84, 1.31, 30.2], [0.88, 10.3, 30.1], [3.34, 4.86, 30.11], [2.39, 2.99, 29.99], [1.84, 8.44, 30.01], [4.32, 9.65, 28.72], [4.82, 4.18, 28.78], [0.93, 2.34, 28.63], [3.33, 7.8, 28.67], [2.34, 5.93, 28.6], [1.89, 0.47, 28.56], [4.68, 7.06, 27.24], [4.4, 1.64, 27.28], [0.84, 5.29, 27.4], [3.32, 10.69, 27.19], [1.93, 3.5, 27.16], [2.23, 8.88, 27.21], [4.46, 4.5, 25.87], [4.45, 9.67, 25.74], [0.89, 8.15, 25.8], [3.36, 2.74, 25.82], [2.24, 1.02, 25.82], [1.8, 6.26, 25.85]], "largest_force_eV_per_A": 0.013}, "notes_on_the_results": {"warnings": ["In r²SCAN's narrower gaps the two crystals' bands overlap, so charge that passes between them may make the offsets too small."]}, "run_times": ["structure search with the learned potential PET-MAD and D3 (204 atoms): 770 s on 16 vCPUs (Intel Xeon).", "r²SCAN+rVV10 potentials and edges of a bulk crystal in our DFT code, 2 runs (12 to 18 atoms): 5 to 6 s each on 16 vCPUs (AMD EPYC).", "HSE06 band edges of a bulk crystal in our DFT code, 2 runs (12 to 18 atoms): 9 to 12 s each on 16 vCPUs (AMD EPYC).", "r²SCAN+rVV10 relaxation of a slab in our DFT code, 5 runs (96 to 204 atoms): 59 to 530 s each on 16 vCPUs (AMD EPYC, Intel Xeon).", "r²SCAN+rVV10 single point of a slab in our DFT code, 5 runs (96 to 204 atoms): 47 to 481 s each on 16 vCPUs (AMD EPYC, Intel Xeon)."]}